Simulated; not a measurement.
{"formula": "BaCu5In2", "space_group": "Immm", "property": "Bader charges", "method": {"name": "r²SCAN, with Bader's analysis of the density", "program": "our DFT code", "known_error": "In our tests on over 100 crystals, our DFT code's and VASP's mean charges of an element differed by 0.01 e in the median, and by about 0.3 e at most, in perchlorates, where our DFT code's match a calculation with all the electrons."}, "notes": ["Sites are numbered by element in the order of the structure's list, and are given only where an element's atoms differ by 0.05 e or more.", "A Bader charge is not an oxidation state: in a salt it's usually smaller, and in an alloy it also counts how the atoms share the space.", "Our own script averages the atoms' charges, and gives any maximum of the density on a bond between two like atoms of a non-metal or metalloid to those atoms.", "Electrons between the atoms, as in an electride, count as an atom's unless the density has a maximum there."], "structure": {"cell": {"a": 4.204, "b": 6.734, "c": 10.957}, "sites": [["Ba", "2a", 0, 0, 0], ["Cu", "2d", 0.5, 0, 0.5], ["Cu", "8l", 0, 0.1739, 0.3863], ["In", "4j", 0.5, 0, 0.2588]], "relaxed_in": "r²SCAN", "starting_structure": "a guess, made by putting other elements into a known structure and scaling its cell"}, "values": {"mean_charges_e": {"Ba": 1.21, "Cu": -0.27, "In": 0.08}, "charges_of_unlike_sites_e": {"Cu1": -0.17, "Cu2": -0.3}, "mean_basin_volumes_Å3": {"Ba": 25.3, "Cu": 16.6, "In": 23.5}}, "ground_state": {"method": "r²SCAN", "program": "our DFT code", "energy_above_hull_meV_per_atom": 237, "magnetic_order": "none"}, "run_times": {"this_property": ["Our DFT code, r²SCAN single point with Bader charges (8 atoms, 648 k-points): 53 s on 4 vCPUs (AMD EPYC)."]}}